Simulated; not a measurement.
{"formula": "CaRh5Sb2", "space_group": "Immm", "property": "plasma frequency and Fermi velocity", "method": {"name": "r²SCAN", "program": "The DFT code and BoltzTraP2 26.3.1", "known_error": "In our tests on 28 metals, its plasma frequencies missed the measured ones by 13% in the median and were mostly too high, most of all in the magnets Fe and FeSn, at 1.7 and 2.6 times the measured."}, "notes": ["BoltzTraP2 interpolated the bands from 645 irreducible k-points. The sums over the Fermi surface are at 300 K, without spin–orbit coupling. The plasma frequency is Drude's, unscreened. All electrons are taken to have one mean free path λ, which isn't calculated. Correlations that make electrons heavier are left out."], "structure": {"cell": {"a": 3.913, "b": 7.231, "c": 10.327}, "sites": [["Ca", "2a", 0, 0, 0], ["Rh", "2d", 0.5, 0, 0.5], ["Rh", "8l", 0, 0.1921, 0.3641], ["Sb", "4j", 0.5, 0, 0.2525]], "relaxed_in": "r²SCAN", "starting_structure": "a guess, made by putting other elements into a known structure and scaling its cell"}, "values": {"plasma_frequency_eV": 3.68, "rms_fermi_velocity_1e5_m_per_s": 3.45, "resistivity_times_mean_free_path_1e-16_ohm_m2": 13.9, "lowest_plasma_frequency_eV": 3.2, "highest_plasma_frequency_eV": 4.05, "resistivity_times_mean_free_path_along_best_axis_1e-16_ohm_m2": 11.9, "resistivity_times_mean_free_path_along_worst_axis_1e-16_ohm_m2": 16.5}, "ground_state": {"method": "r²SCAN", "program": "dft", "energy_above_hull_meV_per_atom": 123, "magnetic_order": "none"}, "notes_on_the_results": {"notes": ["The plasma frequency is 4.05 eV along b, 3.74 along a and 3.20 along c, with a root mean square of 3.68. On their own k-mesh, these sums have 0.80 states per eV and atom at the Fermi level.", "The resistivity times λ is 11.9 × 10⁻¹⁶ Ω m² along b, 14.1 along a and 16.5 along c, with a harmonic mean of 13.9."]}, "run_times": {"this_property": ["r²SCAN single point with band energies (8 atoms, 288 k-points, bands at 98 k-points): 18 s on 4 vCPUs (AMD EPYC).", "r²SCAN single point with band energies, 4 runs (8 atoms, 288 k-points): from 10 s (bands at 250 k-points) to 14 s (bands at 645 k-points) on 16 vCPUs (AMD EPYC), summing to 48 s.", "BoltzTraP2, band interpolation and Boltzmann transport, 3 runs (8 atoms, 7 bands): from 3 s (250 irreducible k-points) to 7 s (645 irreducible k-points) on 4 vCPUs (AMD EPYC), summing to 14 s.", "Together these used 15 vCPU-minutes."]}}